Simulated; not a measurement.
{"material": "Cmce LaOS(201) on Imma Zn₂SnO₄(010) [spinel (110)]", "family": "junctions of semiconductors and insulators", "design": {"substrate": "Zn2SnO4", "film": "LaOS", "fit": 1}, "method": "One abrupt interface between two stoichiometric slabs in vacuum, at 0 K, with the film strained to the substrate. Indices are on the axes of each space group's standard setting. Each crystal was relaxed beforehand in r²SCAN+rVV10 in VASP. The learned potential PET-MAD ranked its faces and endings, and with D3 chose the arrangement, and but for magnetic metals and some other magnets set the film's thinning and inner displacements and each slab's far face, which DFT holds as they are. r²SCAN+rVV10 in our DFT code (PAW, 480 eV, dipole correction) relaxed up to 6 Å on each side of the interface, and the same atoms of each slab alone, for up to three pairs of endings. The values are those of the pair with the highest work of separation less the cost of its two cuts, which is the potential's less what the bare slabs gain in DFT. Band edges are those of the unstrained bulk crystals in HSE06, plus any spin–orbit shift from r²SCAN in VASP, lined up by the atoms' potentials in each slab's middle, and followed to the interface along any field there.", "check_against_measurements": {"summary": "The valence offsets were compared with published measurements on 103 pairs, whatever face was measured, and the conduction offsets on 40, many of them derived from measured gaps. They were 0.91 and 0.93 eV off (root mean square). Half of the valence offsets were within 0.38 eV, but 19 missed by over 1 eV, and the worst by 3.9 eV. Sorted afterwards, those with a face that is said to be made neutral by a partly filled plane, or with a warning of a field, did no better than predicting no change, and those with a gap of over 6 eV were about 1.2 eV off. The work and the dipole are unchecked. About a fifth of the library was added after this comparison: most of its magnets, ordered alloys and semimetals, every crystal of over 24 atoms, and those with Pr, Nd or a noble gas.", "properties": {"valence offset": {"bar": "missed, with a mean error in a change of 0.92 eV, against a bar of 0.35 and 1.76 for predicting no change", "least_change_taken_as_resolved": "0.95 eV"}, "conduction offset": {"bar": "missed, with a mean error in a change of 0.70 eV, against a bar of 0.35 and 1.42 for predicting no change", "least_change_taken_as_resolved": "0.95 eV"}}}, "known_limit": "Our DFT code often warns that a k-mesh, which is shifted off Γ, lacks the crystal's symmetry. For 107 bulk crystals with that warning, the HSE06 gaps were within 0.1 eV of VASP's. Its effect on the slabs is untested.", "warnings": ["Zn₂SnO₄ is a small ordered cell, which stands for a crystal whose mixed atoms are usually disordered. Its gap and band edges may differ from a random one's by a few tenths of an eV.", "Nothing tests how far the two crystals would react in time, or whether this interface could be grown. Other faces, endings or oxygen contents can give very different values."], "caution": "Some of these results are doubtful; see the notes after them.", "substrate": {"formula": "Zn2SnO4", "space_group": "Imma", "lattice_lengths_A": [5.984, 6.236, 8.66], "face": "(010)", "cells_in_the_ending": 1, "outer_planes_before_relaxing": "Sn₂O₄, Zn₄O₄ at 1.7 Å", "on_the_relaxed_bare_face": "each element's outermost atom lies at a depth of 0.0 Å for O, 0.2 Å for Sn and 1.5 Å for Zn", "hse06_gap_eV": 2.82, "r2scan_rvv10_gap_without_spin_orbit_coupling_eV": 1.53, "spin_orbit_coupling_included": true, "bare_ionisation_energy_eV": 7.07, "bare_electron_affinity_eV": 4.26}, "film": {"formula": "LaOS", "space_group": "Cmce", "lattice_lengths_A": [13.189, 5.927, 5.923], "face": "(201)", "cells_in_the_ending": 1, "outer_planes_before_relaxing": "O, LaS at 0.4 Å, LaS at 1.8 Å, O₂ at 2.2 Å (the cut goes through a plane of O₂, and leaves it partly filled, with O)", "on_the_relaxed_bare_face": "each element's outermost atom lies at a depth of 0.0 Å for S, 0.0 Å for O and 0.4 Å for La", "note": "The lattice lengths are the unstrained crystal's, and the bare levels the strained film's.", "hse06_gap_eV": 2.51, "r2scan_rvv10_gap_without_spin_orbit_coupling_eV": 1.82, "spin_orbit_coupling_included": true, "bare_ionisation_energy_eV": 4.62, "bare_electron_affinity_eV": 2.1}, "fit": "2 cells of LaOS(201) on 2 of Zn₂SnO₄(010), with [010] along [100], in 103.6 Å² and 332 atoms; the film is strained by +1.0% and −2.3% in the plane and +0.8% along its normal", "values": {"valence_offset_eV": 1.95, "conduction_offset_eV": 1.65, "work_of_separation_J_per_m2": 1.58, "shortest_distance_across_A": 1.95, "interface_dipole_eV": -0.5, "alignment": "staggered (type II), with the lower conduction edge in Zn₂SnO₄ and the higher valence edge in LaOS"}, "standard_errors": {}, "definitions": {"valence_offset_eV": "The film's valence edge less the substrate's.", "conduction_offset_eV": "The film's conduction edge less the substrate's.", "work_of_separation_J_per_m2": "The energy to part the interface into two relaxed slabs, with the film still strained.", "shortest_distance_across_A": "The shortest distance between an atom of the substrate and one of the film.", "interface_dipole_eV": "How far joining raises the film's levels against the substrate's, from where a common vacuum level puts them."}, "search": ["the learned potential PET-MAD, with D3's dispersion, relaxed 32 placings of 2 pairs of endings, and has a work of separation of 1.57 J/m² for this one", "Zn₂SnO₄ ends, before relaxing and in one cell of its face, in Sn₂O₄, Zn₄O₄ at 1.7 Å", "LaOS ends, before relaxing and in one cell of its face, in O, LaS at 0.4 Å, LaS at 1.8 Å, O₂ at 2.2 Å (the cut goes through a plane of O₂, and leaves it partly filled, with O)", "Zn₂SnO₄'s indices are on its ordered cell's axes, and its (010) is the (110) face of its parent spinel"], "other_endings": ["in the same DFT with Zn₂SnO₄ ending in Zn₄O₄, Sn₂O₄ at 1.6 Å, which ranks 0.61 J/m² behind: valence offset +1.45 eV, conduction offset +1.15 eV, dipole −1.07 eV and work of separation 0.98 J/m², with a bare ionisation energy of 7.14 eV for Zn₂SnO₄ and O–Zn nearest across (its joined cell's furthest atom, of Zn, moved 0.71 Å)"], "bonding": "shortest distance across 1.95 Å (O–Sn, the film's atom first); contacts within 1.17 times their covalent radii and 0.7 Å of both atoms' shortest: O–Sn 1.9 per nm² at 1.95–1.98 Å, La–O 4.8 per nm² at 2.19–2.69 Å, S–Sn 1.9 per nm² at 2.47–2.84 Å", "structure": {"cell_A": [[5.984, 0.0, 0.0], [0.0, 17.319, 0.0], [0.0, 0.0, 60.48]], "symbols": "Zn Zn Zn Zn O O O O O O Sn Sn O O Zn Zn Zn Zn O O O O O O Sn Sn O O Zn Zn Zn Zn O O O O O O Sn Sn O O Zn Zn Zn Zn O O O O O O Sn Sn O O Zn Zn Zn Zn O O O O O O Sn Sn O O Zn Zn Zn Zn O O O O O O Sn Sn O O Zn Zn Zn Zn O O O O O O Sn Sn O O Zn Zn Zn Zn O O O O O O Sn Sn O O Zn Zn Zn Zn O O O O O O Sn Sn O O Zn Zn Zn Zn O O O O O O Sn Sn O O Zn Zn Zn Zn O O O O O O Sn Sn O O Zn Zn Zn Zn O O O O O O Sn Sn O O Zn Zn Zn Zn O O O O O O Sn Sn O O Zn Zn Zn Zn O O O O O O Sn Sn O O Zn Zn Zn Zn O O O O O O Sn Sn O O Zn Zn Zn Zn O O O O O O Sn Sn O O O La S S La O O La S S La O O La S S La O O La S S La O O La S S La O O La S S La O O La S S La O O La S S La O O La S S La O O La S S La O O La S S La O O La S S La O O La S S La O O La S S La O O La S S La O O La S S La O O La S S La O O La S S La O", "substrate_atoms": 224, "positions_from_the_learned_potential_A": [[1.5, 6.5, 8.13], [4.49, 6.49, 8.13], [0.0, 3.57, 8.32], [2.99, 0.75, 8.32], [1.45, 8.42, 7.89], [1.54, 4.57, 7.89], [4.53, 8.42, 7.89], [4.45, 4.57, 7.89], [2.99, 6.36, 9.44], [0.0, 6.63, 9.44], [2.99, 4.29, 9.28], [0.0, 0.03, 9.28], [2.99, 2.26, 9.47], [5.98, 2.07, 9.47], [4.49, 2.16, 10.98], [1.5, 2.16, 10.98], [2.99, 7.51, 11.01], [0.0, 5.48, 11.02], [4.38, 4.27, 10.93], [4.59, 0.06, 10.93], [1.6, 4.27, 10.93], [1.39, 0.06, 10.93], [5.98, 2.04, 12.41], [2.99, 2.29, 12.41], [0.0, 0.0, 12.49], [2.99, 4.33, 12.49], [0.0, 6.62, 12.59], [2.99, 6.37, 12.59], [1.5, 6.49, 14.05], [4.49, 6.49, 14.05], [0.0, 3.11, 14.05], [2.99, 1.22, 14.05], [1.4, 8.65, 14.05], [1.59, 4.34, 14.05], [4.59, 8.65, 14.05], [4.39, 4.34, 14.05], [2.99, 6.37, 15.5], [5.98, 6.62, 15.5], [2.99, 4.33, 15.61], [5.98, 0.0, 15.61], [2.99, 2.29, 15.71], [5.98, 2.04, 15.71], [4.49, 2.16, 17.16], [1.5, 2.16, 17.16], [2.99, 7.44, 17.16], [0.0, 5.55, 17.16], [4.39, 4.32, 17.16], [4.59, 0.01, 17.16], [1.59, 4.32, 17.16], [1.4, 0.01, 17.16], [0.0, 2.04, 18.62], [2.99, 2.29, 18.62], [0.0, 0.0, 18.72], [2.99, 4.33, 18.72], [5.98, 6.62, 18.83], [2.99, 6.37, 18.83], [1.5, 6.49, 20.28], [4.49, 6.49, 20.28], [5.98, 3.11, 20.28], [2.99, 1.22, 20.28], [1.4, 8.65, 20.28], [1.59, 4.34, 20.28], [4.59, 8.65, 20.28], [4.39, 4.34, 20.28], [2.99, 6.37, 21.74], [5.98, 6.62, 21.74], [2.99, 4.33, 21.84], [0.0, 0.0, 21.84], [2.99, 2.29, 21.95], [0.0, 2.04, 21.95], [4.49, 2.16, 23.4], [1.5, 2.16, 23.4], [2.99, 7.44, 23.4], [0.0, 5.55, 23.4], [4.39, 4.32, 23.4], [4.59, 0.01, 23.4], [1.59, 4.32, 23.4], [1.4, 0.01, 23.4], [0.0, 2.04, 24.85], [2.99, 2.29, 24.85], [0.0, 0.0, 24.96], [2.99, 4.33, 24.96], [0.0, 6.62, 25.07], [2.99, 6.37, 25.07], [1.51, 6.52, 26.48], [4.51, 6.48, 26.51], [5.95, 3.08, 26.51], [2.98, 1.24, 26.51], [1.4, 8.68, 26.54], [1.57, 4.29, 26.51], [4.62, 8.66, 26.56], [4.37, 4.3, 26.51], [2.98, 6.34, 27.9], [0.04, 6.59, 27.94], [2.94, 4.29, 28.03], [5.96, 0.03, 28.05], [3.01, 2.22, 28.26], [5.96, 2.09, 28.24], [4.51, 2.2, 29.71], [1.5, 2.07, 29.61], [3.2, 7.54, 29.44], [0.03, 5.39, 29.47], [4.32, 4.42, 29.48], [4.79, 0.1, 29.77], [1.62, 4.15, 29.67], [1.51, 17.26, 29.38], [0.86, 1.46, 31.37], [4.06, 2.95, 31.52], [0.51, 16.72, 31.13], [3.04, 4.68, 31.14], [5.56, 6.08, 31.23], [2.44, 6.59, 30.98], [1.5, 15.16, 8.13], [4.49, 15.15, 8.13], [0.0, 12.23, 8.32], [2.99, 9.41, 8.32], [1.45, 17.08, 7.89], [1.54, 13.23, 7.89], [4.53, 17.08, 7.89], [4.45, 13.23, 7.89], [2.99, 15.02, 9.44], [0.0, 15.29, 9.44], [2.99, 12.95, 9.28], [0.0, 8.69, 9.28], [2.99, 10.92, 9.47], [5.98, 10.72, 9.47], [4.49, 10.82, 10.98], [1.5, 10.82, 10.98], [2.99, 16.17, 11.01], [0.0, 14.14, 11.02], [4.38, 12.93, 10.93], [4.59, 8.72, 10.93], [1.6, 12.93, 10.93], [1.39, 8.72, 10.93], [5.98, 10.7, 12.41], [2.99, 10.95, 12.41], [0.0, 8.66, 12.49], [2.99, 12.99, 12.49], [0.0, 15.28, 12.59], [2.99, 15.03, 12.59], [1.5, 15.15, 14.05], [4.49, 15.15, 14.05], [0.0, 11.77, 14.05], [2.99, 9.88, 14.05], [1.4, 17.31, 14.05], [1.59, 13.0, 14.05], [4.59, 17.31, 14.05], [4.39, 13.0, 14.05], [2.99, 15.03, 15.5], [5.98, 15.28, 15.5], [2.99, 12.99, 15.61], [5.98, 8.66, 15.61], [2.99, 10.95, 15.71], [5.98, 10.7, 15.71], [4.49, 10.82, 17.16], [1.5, 10.82, 17.16], [2.99, 16.1, 17.16], [0.0, 14.21, 17.16], [4.39, 12.98, 17.16], [4.59, 8.67, 17.16], [1.59, 12.98, 17.16], [1.4, 8.67, 17.16], [0.0, 10.7, 18.62], [2.99, 10.95, 18.62], [0.0, 8.66, 18.72], [2.99, 12.99, 18.72], [5.98, 15.28, 18.83], [2.99, 15.03, 18.83], [1.5, 15.15, 20.28], [4.49, 15.15, 20.28], [5.98, 11.77, 20.28], [2.99, 9.88, 20.28], [1.4, 17.31, 20.28], [1.59, 13.0, 20.28], [4.59, 17.31, 20.28], [4.39, 13.0, 20.28], [2.99, 15.03, 21.74], [5.98, 15.28, 21.74], [2.99, 12.99, 21.84], [0.0, 8.66, 21.84], [2.99, 10.95, 21.95], [0.0, 10.7, 21.95], [4.49, 10.82, 23.4], [1.5, 10.82, 23.4], [2.99, 16.1, 23.4], [0.0, 14.21, 23.4], [4.39, 12.98, 23.4], [4.59, 8.67, 23.4], [1.59, 12.98, 23.4], [1.4, 8.67, 23.4], [0.0, 10.7, 24.85], [2.99, 10.95, 24.85], [0.0, 8.66, 24.96], [2.99, 12.99, 24.96], [0.0, 15.28, 25.07], [2.99, 15.03, 25.07], [1.54, 15.18, 26.52], [4.54, 15.11, 26.48], [0.04, 11.74, 26.54], [3.02, 9.85, 26.46], [1.39, 0.03, 26.5], [1.62, 13.0, 26.57], [4.57, 0.01, 26.53], [4.43, 12.98, 26.5], [3.1, 15.03, 27.95], [0.04, 15.3, 27.93], [3.07, 12.98, 28.1], [0.04, 8.63, 28.14], [3.05, 10.94, 28.08], [0.07, 10.73, 28.34], [4.43, 10.68, 29.59], [1.64, 10.78, 29.55], [3.21, 16.3, 29.44], [0.2, 14.07, 29.45], [4.53, 12.94, 29.59], [4.74, 8.65, 29.7], [1.86, 13.12, 29.78], [1.47, 8.63, 29.64], [0.61, 9.21, 32.56], [3.0, 10.84, 30.87], [0.67, 7.7, 31.34], [3.49, 13.87, 31.14], [5.4, 14.97, 31.06], [2.43, 15.59, 31.18], [4.56, 4.91, 52.56], [3.07, 6.44, 52.13], [1.51, 8.96, 52.59], [5.92, 0.6, 51.07], [5.67, 4.39, 50.8], [4.41, 6.3, 50.26], [1.4, 6.14, 50.53], [0.01, 8.15, 50.06], [3.55, 2.43, 49.82], [1.99, 3.33, 48.73], [2.86, 6.34, 48.48], [4.37, 8.24, 48.22], [1.35, 8.11, 48.14], [5.77, 1.36, 47.83], [5.03, 4.32, 47.65], [0.52, 5.31, 46.52], [5.77, 8.26, 46.3], [1.24, 1.44, 45.96], [4.24, 1.44, 45.97], [2.78, 3.29, 45.63], [3.51, 6.24, 45.41], [2.04, 7.25, 44.29], [5.77, 1.54, 44.08], [1.32, 3.38, 43.74], [4.3, 3.38, 43.75], [5.77, 5.22, 43.4], [5.03, 8.18, 43.18], [0.52, 9.18, 42.07], [2.78, 3.47, 41.86], [1.24, 5.31, 41.52], [4.24, 5.31, 41.53], [2.78, 7.15, 41.18], [0.52, 1.45, 40.97], [5.04, 2.45, 39.85], [5.77, 5.41, 39.64], [1.32, 7.24, 39.3], [4.3, 7.24, 39.3], [5.77, 9.09, 38.96], [2.04, 3.39, 38.74], [3.61, 4.35, 37.73], [2.81, 7.37, 37.42], [1.25, 9.2, 37.09], [4.25, 9.17, 37.1], [5.78, 2.35, 36.72], [0.6, 5.25, 36.71], [5.23, 6.14, 35.38], [5.81, 9.18, 35.11], [4.34, 2.56, 34.83], [1.37, 2.51, 34.96], [2.79, 4.37, 34.83], [2.18, 7.3, 34.45], [3.84, 7.94, 33.36], [5.96, 2.91, 32.93], [1.91, 4.31, 32.73], [1.57, 13.57, 52.56], [0.07, 15.1, 52.13], [4.51, 0.3, 52.59], [2.93, 9.26, 51.07], [2.68, 13.05, 50.8], [1.42, 14.96, 50.26], [4.39, 14.8, 50.53], [3.0, 16.81, 50.06], [0.56, 11.09, 49.82], [4.98, 11.99, 48.73], [5.85, 15.0, 48.48], [1.38, 16.9, 48.22], [4.34, 16.77, 48.14], [2.78, 10.02, 47.83], [2.04, 12.98, 47.65], [3.51, 13.97, 46.52], [2.78, 16.92, 46.3], [4.23, 10.1, 45.96], [1.25, 10.1, 45.97], [5.77, 11.95, 45.63], [0.52, 14.9, 45.41], [5.04, 15.91, 44.29], [2.78, 10.2, 44.08], [4.31, 12.04, 43.74], [1.31, 12.04, 43.75], [2.78, 13.88, 43.4], [2.04, 16.84, 43.18], [3.51, 0.52, 42.07], [5.77, 12.13, 41.86], [4.23, 13.97, 41.52], [1.25, 13.97, 41.53], [5.77, 15.81, 41.18], [3.51, 10.11, 40.97], [2.04, 11.11, 39.85], [2.78, 14.07, 39.64], [4.31, 15.9, 39.3], [1.31, 15.9, 39.3], [2.78, 0.43, 38.96], [5.03, 12.05, 38.74], [0.49, 13.02, 37.56], [5.77, 15.98, 37.39], [4.22, 0.53, 37.05], [1.27, 0.5, 37.05], [2.74, 11.01, 36.72], [3.44, 14.0, 36.51], [1.9, 14.89, 35.38], [2.8, 0.62, 35.18], [1.17, 11.19, 34.78], [4.25, 11.02, 34.9], [5.49, 12.89, 34.49], [4.84, 15.86, 34.41], [0.18, 17.17, 33.54], [2.7, 10.56, 33.01], [3.81, 12.87, 32.77]], "relaxed_positions_A": [[1.5, 6.5, 8.13], [4.49, 6.49, 8.13], [0.0, 3.57, 8.32], [2.99, 0.75, 8.32], [1.45, 8.42, 7.89], [1.54, 4.57, 7.89], [4.53, 8.42, 7.89], [4.45, 4.57, 7.89], [2.99, 6.36, 9.44], [0.0, 6.63, 9.44], [2.99, 4.29, 9.28], [0.0, 0.03, 9.28], [2.99, 2.26, 9.47], [5.98, 2.07, 9.47], [4.49, 2.16, 10.98], [1.5, 2.16, 10.98], [2.99, 7.51, 11.01], [0.0, 5.48, 11.02], [4.38, 4.27, 10.93], [4.59, 0.06, 10.93], [1.6, 4.27, 10.93], [1.39, 0.06, 10.93], [5.98, 2.04, 12.41], [2.99, 2.29, 12.41], [0.0, 0.0, 12.49], [2.99, 4.33, 12.49], [0.0, 6.62, 12.59], [2.99, 6.37, 12.59], [1.5, 6.49, 14.05], [4.49, 6.49, 14.05], [0.0, 3.11, 14.05], [2.99, 1.22, 14.05], [1.4, 8.65, 14.05], [1.59, 4.34, 14.05], [4.59, 8.65, 14.05], [4.39, 4.34, 14.05], [2.99, 6.37, 15.5], [5.98, 6.62, 15.5], [2.99, 4.33, 15.61], [5.98, 0.0, 15.61], [2.99, 2.29, 15.71], [5.98, 2.04, 15.71], [4.49, 2.16, 17.16], [1.5, 2.16, 17.16], [2.99, 7.44, 17.16], [0.0, 5.55, 17.16], [4.39, 4.32, 17.16], [4.59, 0.01, 17.16], [1.59, 4.32, 17.16], [1.4, 0.01, 17.16], [0.0, 2.04, 18.62], [2.99, 2.29, 18.62], [0.0, 0.0, 18.72], [2.99, 4.33, 18.72], [5.98, 6.62, 18.83], [2.99, 6.37, 18.83], [1.5, 6.49, 20.28], [4.49, 6.49, 20.28], [5.98, 3.11, 20.28], [2.99, 1.22, 20.28], [1.4, 8.65, 20.28], [1.59, 4.34, 20.28], [4.59, 8.65, 20.28], [4.39, 4.34, 20.28], [2.99, 6.37, 21.74], [5.98, 6.62, 21.74], [2.99, 4.33, 21.84], [0.0, 0.0, 21.84], [2.99, 2.29, 21.95], [0.0, 2.04, 21.95], [4.49, 2.16, 23.4], [1.5, 2.16, 23.4], [2.99, 7.44, 23.4], [0.0, 5.55, 23.4], [4.39, 4.32, 23.4], [4.59, 0.01, 23.4], [1.59, 4.32, 23.4], [1.4, 0.01, 23.4], [0.0, 2.04, 24.85], [2.99, 2.29, 24.85], [0.0, 0.0, 24.96], [2.99, 4.33, 24.96], [0.0, 6.62, 25.07], [2.99, 6.37, 25.07], [1.49, 6.52, 26.49], [4.49, 6.5, 26.52], [5.96, 3.1, 26.51], [2.98, 1.23, 26.51], [1.38, 8.67, 26.56], [1.58, 4.28, 26.5], [4.62, 8.65, 26.53], [4.37, 4.3, 26.5], [2.95, 6.33, 27.88], [0.01, 6.58, 27.93], [2.96, 4.29, 28.04], [5.96, 0.04, 28.03], [3.03, 2.23, 28.26], [5.97, 2.09, 28.23], [4.54, 2.2, 29.71], [1.52, 2.07, 29.6], [3.11, 7.54, 29.41], [0.03, 5.46, 29.53], [4.33, 4.45, 29.5], [4.79, 0.11, 29.74], [1.62, 4.16, 29.66], [1.51, 17.25, 29.35], [0.86, 1.46, 31.33], [4.06, 2.89, 31.5], [0.54, 16.72, 31.11], [3.02, 4.6, 31.14], [5.68, 6.12, 31.3], [2.58, 6.54, 31.01], [1.5, 15.16, 8.13], [4.49, 15.15, 8.13], [0.0, 12.23, 8.32], [2.99, 9.41, 8.32], [1.45, 17.08, 7.89], [1.54, 13.23, 7.89], [4.53, 17.08, 7.89], [4.45, 13.23, 7.89], [2.99, 15.02, 9.44], [0.0, 15.29, 9.44], [2.99, 12.95, 9.28], [0.0, 8.69, 9.28], [2.99, 10.92, 9.47], [5.98, 10.72, 9.47], [4.49, 10.82, 10.98], [1.5, 10.82, 10.98], [2.99, 16.17, 11.01], [0.0, 14.14, 11.02], [4.38, 12.93, 10.93], [4.59, 8.72, 10.93], [1.6, 12.93, 10.93], [1.39, 8.72, 10.93], [5.98, 10.7, 12.41], [2.99, 10.95, 12.41], [0.0, 8.66, 12.49], [2.99, 12.99, 12.49], [0.0, 15.28, 12.59], [2.99, 15.03, 12.59], [1.5, 15.15, 14.05], [4.49, 15.15, 14.05], [0.0, 11.77, 14.05], [2.99, 9.88, 14.05], [1.4, 17.31, 14.05], [1.59, 13.0, 14.05], [4.59, 17.31, 14.05], [4.39, 13.0, 14.05], [2.99, 15.03, 15.5], [5.98, 15.28, 15.5], [2.99, 12.99, 15.61], [5.98, 8.66, 15.61], [2.99, 10.95, 15.71], [5.98, 10.7, 15.71], [4.49, 10.82, 17.16], [1.5, 10.82, 17.16], [2.99, 16.1, 17.16], [0.0, 14.21, 17.16], [4.39, 12.98, 17.16], [4.59, 8.67, 17.16], [1.59, 12.98, 17.16], [1.4, 8.67, 17.16], [0.0, 10.7, 18.62], [2.99, 10.95, 18.62], [0.0, 8.66, 18.72], [2.99, 12.99, 18.72], [5.98, 15.28, 18.83], [2.99, 15.03, 18.83], [1.5, 15.15, 20.28], [4.49, 15.15, 20.28], [5.98, 11.77, 20.28], [2.99, 9.88, 20.28], [1.4, 17.31, 20.28], [1.59, 13.0, 20.28], [4.59, 17.31, 20.28], [4.39, 13.0, 20.28], [2.99, 15.03, 21.74], [5.98, 15.28, 21.74], [2.99, 12.99, 21.84], [0.0, 8.66, 21.84], [2.99, 10.95, 21.95], [0.0, 10.7, 21.95], [4.49, 10.82, 23.4], [1.5, 10.82, 23.4], [2.99, 16.1, 23.4], [0.0, 14.21, 23.4], [4.39, 12.98, 23.4], [4.59, 8.67, 23.4], [1.59, 12.98, 23.4], [1.4, 8.67, 23.4], [0.0, 10.7, 24.85], [2.99, 10.95, 24.85], [0.0, 8.66, 24.96], [2.99, 12.99, 24.96], [0.0, 15.28, 25.07], [2.99, 15.03, 25.07], [1.55, 15.18, 26.52], [4.55, 15.1, 26.48], [0.04, 11.74, 26.56], [3.01, 9.83, 26.47], [1.39, 0.03, 26.49], [1.62, 13.01, 26.56], [4.57, 0.02, 26.51], [4.43, 12.97, 26.5], [3.11, 15.03, 27.93], [0.04, 15.31, 27.9], [3.06, 12.98, 28.1], [0.0, 8.61, 28.18], [3.02, 10.96, 28.07], [0.09, 10.72, 28.34], [4.41, 10.7, 29.58], [1.64, 10.66, 29.57], [3.21, 16.32, 29.41], [0.21, 14.08, 29.42], [4.55, 12.96, 29.57], [4.55, 8.73, 29.54], [1.9, 13.21, 29.79], [1.37, 8.56, 29.75], [0.63, 9.32, 32.57], [2.98, 10.91, 30.86], [0.91, 7.61, 31.65], [3.53, 13.92, 31.11], [5.42, 15.0, 31.01], [2.46, 15.64, 31.18], [4.53, 4.91, 52.59], [3.03, 6.43, 52.16], [1.48, 8.96, 52.62], [5.89, 0.59, 51.1], [5.64, 4.38, 50.83], [4.38, 6.29, 50.29], [1.36, 6.13, 50.56], [-0.03, 8.14, 50.09], [3.52, 2.42, 49.85], [1.96, 3.33, 48.75], [2.83, 6.33, 48.5], [4.34, 8.24, 48.25], [1.32, 8.1, 48.17], [5.74, 1.35, 47.86], [5.0, 4.31, 47.67], [0.49, 5.31, 46.54], [5.74, 8.26, 46.33], [1.21, 1.44, 45.99], [4.21, 1.44, 46.0], [2.74, 3.28, 45.65], [3.48, 6.24, 45.44], [2.01, 7.24, 44.32], [5.74, 1.53, 44.11], [1.29, 3.37, 43.77], [4.27, 3.37, 43.77], [5.74, 5.21, 43.43], [5.0, 8.17, 43.21], [0.49, 9.17, 42.1], [2.74, 3.46, 41.89], [1.21, 5.3, 41.55], [4.21, 5.3, 41.55], [2.74, 7.14, 41.21], [0.48, 1.44, 41.0], [5.0, 2.45, 39.88], [5.74, 5.4, 39.66], [1.29, 7.24, 39.33], [4.27, 7.24, 39.33], [5.74, 9.08, 38.99], [2.01, 3.38, 38.77], [3.57, 4.33, 37.75], [2.77, 7.36, 37.44], [1.24, 9.17, 37.08], [4.22, 9.16, 37.11], [5.75, 2.34, 36.76], [0.51, 5.3, 36.68], [5.19, 6.18, 35.28], [5.78, 9.23, 35.12], [4.31, 2.55, 34.83], [1.34, 2.5, 34.98], [2.76, 4.33, 34.85], [2.08, 7.25, 34.21], [3.79, 8.07, 33.3], [5.95, 2.85, 32.95], [1.9, 4.24, 32.73], [1.53, 13.57, 52.59], [0.04, 15.09, 52.16], [4.47, 0.3, 52.62], [2.9, 9.25, 51.1], [2.65, 13.04, 50.83], [1.39, 14.95, 50.29], [4.36, 14.79, 50.56], [2.96, 16.8, 50.09], [0.52, 11.08, 49.85], [4.95, 11.99, 48.75], [5.82, 14.99, 48.5], [1.35, 16.9, 48.25], [4.31, 16.76, 48.17], [2.75, 10.01, 47.86], [2.01, 12.97, 47.67], [3.48, 13.97, 46.54], [2.74, 16.92, 46.33], [4.2, 10.09, 45.99], [1.22, 10.1, 46.0], [5.74, 11.94, 45.65], [0.48, 14.9, 45.44], [5.0, 15.9, 44.32], [2.74, 10.19, 44.11], [4.28, 12.03, 43.77], [1.28, 12.03, 43.77], [2.74, 13.87, 43.43], [2.01, 16.83, 43.21], [3.48, 0.51, 42.1], [5.74, 12.12, 41.89], [4.2, 13.96, 41.55], [1.22, 13.96, 41.55], [5.74, 15.8, 41.21], [3.48, 10.1, 41.0], [2.01, 11.11, 39.88], [2.74, 14.06, 39.66], [4.28, 15.9, 39.33], [1.28, 15.9, 39.33], [2.74, 0.42, 38.99], [5.0, 12.04, 38.77], [0.44, 13.01, 37.58], [5.74, 15.98, 37.43], [4.19, 0.53, 37.08], [1.25, 0.49, 37.08], [2.72, 11.01, 36.77], [3.41, 14.02, 36.52], [1.84, 14.88, 35.4], [2.77, 0.6, 35.23], [1.16, 11.24, 34.82], [4.24, 11.07, 34.93], [5.5, 12.93, 34.56], [4.86, 15.89, 34.42], [0.2, 17.17, 33.51], [2.69, 10.73, 33.03], [3.86, 12.95, 32.76]], "largest_force_eV_per_A": 0.075}, "notes_on_the_results": {"warnings": ["LaOS's bare levels, and so the dipole, are those of its partly filled plane, and may be far from a real surface's. So may the line-up, where the crystals hardly bond.", "The joined cell has rearranged, moving an atom of O in Zn₂SnO₄ by 2.1 Å, and another search could end elsewhere.", "The crystals have begun to react or mix, and the values include that. These atoms have lost at least half of their shortest bonds to their own crystal, and are bonded to the other: 1 O of Zn₂SnO₄ (from Zn to La)."]}, "run_times": ["structure search with the learned potential PET-MAD and D3 (332 atoms): 1,347 s on 16 vCPUs (AMD EPYC).", "r²SCAN+rVV10 potentials and edges of a bulk crystal in our DFT code, 2 runs (12 to 14 atoms): 8 to 10 s each on 16 vCPUs (AMD EPYC).", "HSE06 band edges of a bulk crystal in our DFT code, 2 runs (12 to 14 atoms): 12 to 15 s each on 16 vCPUs (AMD EPYC).", "r²SCAN+rVV10 relaxation of a slab in our DFT code, 2 runs (332 atoms): 1,644 to 2,552 s each on 60 vCPUs (Intel Xeon).", "r²SCAN+rVV10 single point of a slab in our DFT code, 2 runs (332 atoms): 252 to 389 s each on 60 vCPUs (AMD EPYC, Intel Xeon).", "r²SCAN+rVV10 relaxation of a slab in our DFT code, 3 runs (108 to 224 atoms): 380 to 1,171 s each on 16 vCPUs (AMD EPYC, Intel Xeon).", "r²SCAN+rVV10 single point of a slab in our DFT code, 3 runs (108 to 224 atoms): 75 to 267 s each on 16 vCPUs (AMD EPYC)."]}